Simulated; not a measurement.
{"series": "Reactions with CH3C(O)OH in the gas: protolysis, by its H–CH3C(O)O, at a precursor's Cl", "what_changes": "the precursor, which may be a fragment of one or the product of its earlier exchanges, and may never have been made", "about": "These values are gathered from the members' own records, and the series may have further members that aren't given here. A pair of members is compared in the methods that have both. The methods disagree on it if two put it in opposite orders, each by more than any stated margin, and it's otherwise too close to tell if one is within that margin. Signs are counted likewise. A percentage is null where the mean size is within the margin. Agreement between methods doesn't show that they're right.", "quantities": [{"quantity": "the reaction's enthalpy at 298 K, in kJ/mol", "methods_and_checks": ["Single points in def2-TZVPD in PySCF, on ωB97X-D3(BJ) structures (or in a few cases ωB97X-V's) that the learned potential OrbMol-v2 proposed, with harmonic thermal terms. Each is one reaction of free molecules in the gas, which was listed by rule, and the pair may react faster in another way. Against measurements on small molecules, ωB97M-V missed three of our five marks. Its reaction enthalpies are off by 7 kJ/mol on average (8%) in 27 cases with no transition metal, which passed, and by 20 (24%) in 14 with one, which missed. Its 16 rates of abstraction are off threefold on average, which passed. Its 12 other rates are off twentyfold, and their changes between like cases by 106%, which missed. The worst are its only two of transition metals: Ti(NMe2)4 with NH3 is ten million times too slow, for no known reason, and Fe(CO)4 with H2, which changes spin, 20,000 times too fast. Its 20 activation energies are off by 7 kJ/mol (42%), which missed. In that order CCSD(T), which lacks that Ti case, is off by 6%, 16%, elevenfold, eightfold and 21%. Four more cases have no calculated rate. Nearly all the rates are of silanes and germanes, and none is of Mo, W, Ru, Rh or Ir, nor of an exchange between centres, a silylation, an addition to an oxo or a transfer of O."], "members": [{"member": "Al(CH3)2Cl + CH3C(O)OH → Al(CH3C(O)O)(CH3)2 + HCl", "note": "Its own record has doubts.", "ωB97M-V": -48.1, "PW6B95-D3(BJ)": -47.8, "PBE0-D3(BJ)": -42.6, "r²SCAN-D4": -48.9}, {"member": "AlCl3 + CH3C(O)OH → Al(CH3C(O)O)Cl2 + HCl", "note": "Its own record has doubts.", "ωB97M-V": -69.9, "PW6B95-D3(BJ)": -69.0, "PBE0-D3(BJ)": -64.8, "r²SCAN-D4": -70.3}, {"member": "BCl3 + CH3C(O)OH → BCl2OC(CH3)(O) + HCl", "note": "Its own record has doubts.", "ωB97M-V": -18.9, "PW6B95-D3(BJ)": -16.3, "PBE0-D3(BJ)": -11.7, "r²SCAN-D4": -15.0}, {"member": "GeCl4 + CH3C(O)OH → GeCl3OC(CH3)(O) + HCl", "ωB97M-V": 27.0, "PW6B95-D3(BJ)": 31.4, "PBE0-D3(BJ)": 34.7, "r²SCAN-D4": 28.2}, {"member": "HfCl4 + CH3C(O)OH → Hf(CH3C(O)O)Cl3 + HCl", "note": "Its own record has doubts.", "ωB97M-V": -21.0, "PW6B95-D3(BJ)": -15.1, "PBE0-D3(BJ)": -11.6, "r²SCAN-D4": -16.8}, {"member": "InCl3 + CH3C(O)OH → In(CH3C(O)O)Cl2 + HCl", "note": "Its own record has doubts.", "ωB97M-V": -10.0, "PW6B95-D3(BJ)": -5.5, "PBE0-D3(BJ)": -2.6, "r²SCAN-D4": -12.2}, {"member": "MoCl4 + CH3C(O)OH → Mo(CH3C(O)O)Cl3 + HCl (MoCl4 as a triplet) (Mo(CH3C(O)O)Cl3 as a triplet)", "ωB97M-V": -7.3, "PW6B95-D3(BJ)": 0.8, "PBE0-D3(BJ)": 3.7, "r²SCAN-D4": -2.9}, {"member": "MoCl5 + CH3C(O)OH → Mo(CH3C(O)O)Cl4 + HCl", "ωB97M-V": -31.8, "PW6B95-D3(BJ)": -22.2, "PBE0-D3(BJ)": -17.8, "r²SCAN-D4": -34.8}, {"member": "MoO2Cl2 + CH3C(O)OH → MoO2(CH3C(O)O)Cl + HCl", "ωB97M-V": 3.6, "PW6B95-D3(BJ)": 10.2, "PBE0-D3(BJ)": 13.2, "r²SCAN-D4": 6.7}, {"member": "MoOCl4 + CH3C(O)OH → MoO(CH3C(O)O)Cl3 + HCl", "note": "Its own record has doubts.", "ωB97M-V": -15.2, "PW6B95-D3(BJ)": -7.3, "PBE0-D3(BJ)": -1.7, "r²SCAN-D4": -11.7}, {"member": "NbCl5 + CH3C(O)OH → Nb(CH3C(O)O)Cl4 + HCl", "note": "Its own record has doubts.", "ωB97M-V": -34.6, "PW6B95-D3(BJ)": -25.7, "PBE0-D3(BJ)": -20.8, "r²SCAN-D4": -30.4}, {"member": "NiCl2 + CH3C(O)OH → Ni(CH3C(O)O)Cl + HCl (NiCl2 as a triplet) (Ni(CH3C(O)O)Cl as a triplet)", "note": "Its own record has doubts.", "ωB97M-V": -7.0, "PW6B95-D3(BJ)": -3.8, "PBE0-D3(BJ)": -0.8, "r²SCAN-D4": -2.5}, {"member": "PtCl2(CO)2 + CH3C(O)OH → Pt(CH3C(O)O)Cl(CO)2 + HCl", "note": "Its own record has doubts.", "ωB97M-V": 57.4, "PW6B95-D3(BJ)": 64.3, "PBE0-D3(BJ)": 68.7, "r²SCAN-D4": 66.8}, {"member": "RhCl(CO)2 + CH3C(O)OH → Rh(CH3C(O)O)(CO)2 + HCl", "note": "Its own record has doubts.", "ωB97M-V": -40.0, "PW6B95-D3(BJ)": -36.6, "PBE0-D3(BJ)": -32.2, "r²SCAN-D4": -44.9}, {"member": "RhCl3 + CH3C(O)OH → Rh(CH3C(O)O)Cl2 + HCl (Rh(CH3C(O)O)Cl2 as a triplet)", "note": "Its own record has doubts.", "ωB97M-V": -26.5, "PW6B95-D3(BJ)": -29.3, "PBE0-D3(BJ)": -34.8, "r²SCAN-D4": -59.9}, {"member": "ScCl3 + CH3C(O)OH → Sc(CH3C(O)O)Cl2 + HCl", "note": "Its own record has doubts.", "ωB97M-V": -70.8, "PW6B95-D3(BJ)": -67.0, "PBE0-D3(BJ)": -65.3, "r²SCAN-D4": -70.2}, {"member": "SiCl(CH3)3 + CH3C(O)OH → Si(CH3)3(OC(CH3)(O)) + HCl", "ωB97M-V": 5.2, "PW6B95-D3(BJ)": 7.7, "PBE0-D3(BJ)": 12.8, "r²SCAN-D4": 7.8}, {"member": "SiCl4 + CH3C(O)OH → SiCl3OC(CH3)(O) + HCl", "note": "Its own record has doubts.", "ωB97M-V": -3.1, "PW6B95-D3(BJ)": 0.3, "PBE0-D3(BJ)": 5.0, "r²SCAN-D4": -0.9}, {"member": "SiH2Cl2 + CH3C(O)OH → SiH2ClOC(CH3)(O) + HCl", "ωB97M-V": 0.4, "PW6B95-D3(BJ)": 3.1, "PBE0-D3(BJ)": 7.8, "r²SCAN-D4": 3.1}, {"member": "SiHCl3 + CH3C(O)OH → SiHCl2OC(CH3)(O) + HCl", "note": "Its own record has doubts.", "ωB97M-V": -2.1, "PW6B95-D3(BJ)": 1.1, "PBE0-D3(BJ)": 5.7, "r²SCAN-D4": 0.5}, {"member": "SnCl2 + CH3C(O)OH → Sn(CH3C(O)O)Cl + HCl", "ωB97M-V": -8.3, "PW6B95-D3(BJ)": -2.6, "PBE0-D3(BJ)": 0.3, "r²SCAN-D4": -9.1}, {"member": "SnCl4 + CH3C(O)OH → Sn(CH3C(O)O)Cl3 + HCl", "ωB97M-V": 20.1, "PW6B95-D3(BJ)": 24.1, "PBE0-D3(BJ)": 27.0, "r²SCAN-D4": 15.9}, {"member": "Ta(CH3)3Cl2 + CH3C(O)OH → Ta(CH3C(O)O)(CH3)3Cl + HCl", "ωB97M-V": 2.2, "PW6B95-D3(BJ)": 7.7, "PBE0-D3(BJ)": 14.0, "r²SCAN-D4": 6.0}, {"member": "TaCl5 + CH3C(O)OH → Ta(CH3C(O)O)Cl4 + HCl", "note": "Its own record has doubts.", "ωB97M-V": -44.4, "PW6B95-D3(BJ)": -35.8, "PBE0-D3(BJ)": -30.5, "r²SCAN-D4": -39.1}, {"member": "TiCl4 + CH3C(O)OH → Ti(CH3C(O)O)Cl3 + HCl", "ωB97M-V": 2.5, "PW6B95-D3(BJ)": 6.8, "PBE0-D3(BJ)": 9.5, "r²SCAN-D4": 3.3}, {"member": "WCl5 + CH3C(O)OH → W(CH3C(O)O)Cl4 + HCl", "note": "Its own record has doubts.", "ωB97M-V": -44.2, "PW6B95-D3(BJ)": -34.2, "PBE0-D3(BJ)": -29.9, "r²SCAN-D4": -42.9}, {"member": "WCl6 + CH3C(O)OH → W(CH3C(O)O)Cl5 + HCl", "note": "Its own record has doubts.", "ωB97M-V": -3.3, "PW6B95-D3(BJ)": 6.0, "PBE0-D3(BJ)": 8.6, "r²SCAN-D4": 2.7}, {"member": "WO2Cl2 + CH3C(O)OH → WO2(CH3C(O)O)Cl + HCl", "note": "Its own record has doubts.", "ωB97M-V": -4.4, "PW6B95-D3(BJ)": 1.5, "PBE0-D3(BJ)": 5.0, "r²SCAN-D4": -0.6}, {"member": "WOCl4 + CH3C(O)OH → WO(CH3C(O)O)Cl3 + HCl", "note": "Its own record has doubts.", "ωB97M-V": -23.9, "PW6B95-D3(BJ)": -15.8, "PBE0-D3(BJ)": -9.8, "r²SCAN-D4": -18.3}, {"member": "ZrCl4 + CH3C(O)OH → Zr(CH3C(O)O)Cl3 + HCl", "ωB97M-V": -16.7, "PW6B95-D3(BJ)": -10.1, "PBE0-D3(BJ)": -7.0, "r²SCAN-D4": -12.9}], "agreement": {"margin": 4.0, "all methods": {"on_each_member's_sign": {"agree": 17, "disagree": 1, "too_close_to_tell": 12}, "on_each_pair's_order": {"agree": 363, "disagree": 7, "too_close_to_tell": 65}}, "PW6B95-D3(BJ) against ωB97M-V": {"on_each_member's_sign": {"agree": 19, "disagree": 0, "too_close_to_tell": 11}, "on_each_pair's_order": {"agree": 378, "disagree": 1, "too_close_to_tell": 56}, "mean_difference": 5.13, "mean_absolute_difference_as_percent_of_the_mean_size": 23.8, "mean_absolute_difference_in_changes_between_members_as_percent_of_their_mean_size": 11.5}, "PBE0-D3(BJ) against ωB97M-V": {"on_each_member's_sign": {"agree": 17, "disagree": 1, "too_close_to_tell": 12}, "on_each_pair's_order": {"agree": 377, "disagree": 4, "too_close_to_tell": 54}, "mean_difference": 8.84, "mean_absolute_difference_as_percent_of_the_mean_size": 42.1, "mean_absolute_difference_in_changes_between_members_as_percent_of_their_mean_size": 14.5}, "r²SCAN-D4 against ωB97M-V": {"on_each_member's_sign": {"agree": 20, "disagree": 0, "too_close_to_tell": 10}, "on_each_pair's_order": {"agree": 369, "disagree": 7, "too_close_to_tell": 59}, "mean_difference": 0.993, "mean_absolute_difference_as_percent_of_the_mean_size": 19.3, "mean_absolute_difference_in_changes_between_members_as_percent_of_their_mean_size": 19.2}}}, {"quantity": "the enthalpy of the fastest path's highest saddle over the free reactants at 298 K, in kJ/mol", "methods_and_checks": ["Single points in def2-TZVPD in PySCF, on ωB97X-D3(BJ) structures (or in a few cases ωB97X-V's) that the learned potential OrbMol-v2 proposed, with harmonic thermal terms. Each is one reaction of free molecules in the gas, which was listed by rule, and the pair may react faster in another way. Against measurements on small molecules, ωB97M-V missed three of our five marks. Its reaction enthalpies are off by 7 kJ/mol on average (8%) in 27 cases with no transition metal, which passed, and by 20 (24%) in 14 with one, which missed. Its 16 rates of abstraction are off threefold on average, which passed. Its 12 other rates are off twentyfold, and their changes between like cases by 106%, which missed. The worst are its only two of transition metals: Ti(NMe2)4 with NH3 is ten million times too slow, for no known reason, and Fe(CO)4 with H2, which changes spin, 20,000 times too fast. Its 20 activation energies are off by 7 kJ/mol (42%), which missed. In that order CCSD(T), which lacks that Ti case, is off by 6%, 16%, elevenfold, eightfold and 21%. Four more cases have no calculated rate. Nearly all the rates are of silanes and germanes, and none is of Mo, W, Ru, Rh or Ir, nor of an exchange between centres, a silylation, an addition to an oxo or a transfer of O."], "members": [{"member": "Al(CH3)2Cl + CH3C(O)OH → Al(CH3C(O)O)(CH3)2 + HCl", "note": "Its own record has doubts.", "ωB97M-V": -24.3, "PW6B95-D3(BJ)": -21.6, "PBE0-D3(BJ)": -21.5, "r²SCAN-D4": -25.9}, {"member": "AlCl3 + CH3C(O)OH → Al(CH3C(O)O)Cl2 + HCl", "note": "Its own record has doubts.", "ωB97M-V": -38.9, "PW6B95-D3(BJ)": -37.0, "PBE0-D3(BJ)": -34.3, "r²SCAN-D4": -38.7}, {"member": "BCl3 + CH3C(O)OH → BCl2OC(CH3)(O) + HCl", "note": "Its own record has doubts.", "ωB97M-V": -20.0, "PW6B95-D3(BJ)": -15.3, "PBE0-D3(BJ)": -25.2, "r²SCAN-D4": -31.2}, {"member": "GeCl4 + CH3C(O)OH → GeCl3OC(CH3)(O) + HCl", "ωB97M-V": 59.1, "PW6B95-D3(BJ)": 62.5, "PBE0-D3(BJ)": 53.2, "r²SCAN-D4": 44.2}, {"member": "HfCl4 + CH3C(O)OH → Hf(CH3C(O)O)Cl3 + HCl", "note": "Its own record has doubts.", "ωB97M-V": -13.1, "PW6B95-D3(BJ)": -6.8, "PBE0-D3(BJ)": -10.1, "r²SCAN-D4": -20.6}, {"member": "InCl3 + CH3C(O)OH → In(CH3C(O)O)Cl2 + HCl", "note": "Its own record has doubts.", "ωB97M-V": -12.3, "PW6B95-D3(BJ)": -5.3, "PBE0-D3(BJ)": -8.3, "r²SCAN-D4": -20.0}, {"member": "MoCl4 + CH3C(O)OH → Mo(CH3C(O)O)Cl3 + HCl (MoCl4 as a triplet) (Mo(CH3C(O)O)Cl3 as a triplet)", "ωB97M-V": 7.9, "PW6B95-D3(BJ)": 16.1, "PBE0-D3(BJ)": 16.4, "r²SCAN-D4": 10.3}, {"member": "MoO2Cl2 + CH3C(O)OH → MoO2(CH3C(O)O)Cl + HCl", "ωB97M-V": 15.3, "PW6B95-D3(BJ)": 19.9, "PBE0-D3(BJ)": 16.1, "r²SCAN-D4": 10.5}, {"member": "MoOCl4 + CH3C(O)OH → MoO(CH3C(O)O)Cl3 + HCl", "note": "Its own record has doubts.", "ωB97M-V": -16.5, "PW6B95-D3(BJ)": -10.6, "PBE0-D3(BJ)": -10.0, "r²SCAN-D4": -15.1}, {"member": "NbCl5 + CH3C(O)OH → Nb(CH3C(O)O)Cl4 + HCl", "note": "Its own record has doubts.", "ωB97M-V": -10.4, "PW6B95-D3(BJ)": -2.5, "PBE0-D3(BJ)": 1.2, "r²SCAN-D4": -3.5}, {"member": "NiCl2 + CH3C(O)OH → Ni(CH3C(O)O)Cl + HCl (NiCl2 as a triplet) (Ni(CH3C(O)O)Cl as a triplet)", "note": "Its own record has doubts.", "ωB97M-V": -35.9, "PW6B95-D3(BJ)": -33.1, "PBE0-D3(BJ)": -38.7, "r²SCAN-D4": -47.6}, {"member": "PtCl2(CO)2 + CH3C(O)OH → Pt(CH3C(O)O)Cl(CO)2 + HCl", "note": "Its own record has doubts.", "ωB97M-V": 28.1, "PBE0-D3(BJ)": 27.4, "r²SCAN-D4": 18.2}, {"member": "RhCl(CO)2 + CH3C(O)OH → Rh(CH3C(O)O)(CO)2 + HCl", "note": "Its own record has doubts.", "ωB97M-V": -26.7, "PW6B95-D3(BJ)": -21.0, "PBE0-D3(BJ)": -21.8, "r²SCAN-D4": -34.8}, {"member": "RhCl3 + CH3C(O)OH → Rh(CH3C(O)O)Cl2 + HCl (Rh(CH3C(O)O)Cl2 as a triplet)", "note": "Its own record has doubts.", "ωB97M-V": -37.8, "PW6B95-D3(BJ)": -29.1, "PBE0-D3(BJ)": -35.8, "r²SCAN-D4": -49.3}, {"member": "ScCl3 + CH3C(O)OH → Sc(CH3C(O)O)Cl2 + HCl", "note": "Its own record has doubts.", "ωB97M-V": -80.4, "PW6B95-D3(BJ)": -75.7, "PBE0-D3(BJ)": -82.3, "r²SCAN-D4": -92.0}, {"member": "SiCl(CH3)3 + CH3C(O)OH → Si(CH3)3(OC(CH3)(O)) + HCl", "ωB97M-V": 85.7, "PW6B95-D3(BJ)": 88.4, "PBE0-D3(BJ)": 85.1, "r²SCAN-D4": 80.7}, {"member": "SiCl4 + CH3C(O)OH → SiCl3OC(CH3)(O) + HCl", "note": "Its own record has doubts.", "ωB97M-V": 56.4, "PW6B95-D3(BJ)": 58.2, "PBE0-D3(BJ)": 50.3, "r²SCAN-D4": 44.9}, {"member": "SiH2Cl2 + CH3C(O)OH → SiH2ClOC(CH3)(O) + HCl", "ωB97M-V": 46.3, "PW6B95-D3(BJ)": 46.6, "PBE0-D3(BJ)": 41.6, "r²SCAN-D4": 39.3}, {"member": "SnCl2 + CH3C(O)OH → Sn(CH3C(O)O)Cl + HCl", "ωB97M-V": -2.9, "PW6B95-D3(BJ)": 1.2, "PBE0-D3(BJ)": -1.6, "r²SCAN-D4": -8.6}, {"member": "SnCl4 + CH3C(O)OH → Sn(CH3C(O)O)Cl3 + HCl", "ωB97M-V": 37.2, "PW6B95-D3(BJ)": 41.0, "PBE0-D3(BJ)": 38.9, "r²SCAN-D4": 30.8}, {"member": "Ta(CH3)3Cl2 + CH3C(O)OH → Ta(CH3C(O)O)(CH3)3Cl + HCl", "ωB97M-V": -8.7, "PW6B95-D3(BJ)": -2.2, "PBE0-D3(BJ)": -6.4, "r²SCAN-D4": -14.3}, {"member": "TaCl5 + CH3C(O)OH → Ta(CH3C(O)O)Cl4 + HCl", "note": "Its own record has doubts.", "ωB97M-V": -12.6, "PW6B95-D3(BJ)": -5.1, "PBE0-D3(BJ)": -1.6, "r²SCAN-D4": -6.2}, {"member": "WCl5 + CH3C(O)OH → W(CH3C(O)O)Cl4 + HCl", "note": "Its own record has doubts.", "ωB97M-V": -12.4, "PW6B95-D3(BJ)": -3.9, "PBE0-D3(BJ)": -1.6, "r²SCAN-D4": -7.8}, {"member": "WCl6 + CH3C(O)OH → W(CH3C(O)O)Cl5 + HCl", "note": "Its own record has doubts.", "ωB97M-V": 67.4, "PW6B95-D3(BJ)": 78.1, "PBE0-D3(BJ)": 78.4, "r²SCAN-D4": 75.6}, {"member": "WO2Cl2 + CH3C(O)OH → WO2(CH3C(O)O)Cl + HCl", "note": "Its own record has doubts.", "ωB97M-V": 20.4, "PW6B95-D3(BJ)": 24.2, "PBE0-D3(BJ)": 23.4, "r²SCAN-D4": 17.9}, {"member": "WOCl4 + CH3C(O)OH → WO(CH3C(O)O)Cl3 + HCl", "note": "Its own record has doubts.", "ωB97M-V": -19.4, "PW6B95-D3(BJ)": -13.7, "PBE0-D3(BJ)": -11.8, "r²SCAN-D4": -16.6}, {"member": "ZrCl4 + CH3C(O)OH → Zr(CH3C(O)O)Cl3 + HCl", "ωB97M-V": -3.5, "PW6B95-D3(BJ)": 1.8, "PBE0-D3(BJ)": -0.6, "r²SCAN-D4": -7.9}], "agreement": {"margin": 4.0, "all methods": {"on_each_member's_sign": {"agree": 21, "disagree": 0, "too_close_to_tell": 6}, "on_each_pair's_order": {"agree": 306, "disagree": 5, "too_close_to_tell": 40}}, "PBE0-D3(BJ) against ωB97M-V": {"on_each_member's_sign": {"agree": 22, "disagree": 0, "too_close_to_tell": 5}, "on_each_pair's_order": {"agree": 310, "disagree": 0, "too_close_to_tell": 41}, "mean_difference": 2.68, "mean_absolute_difference_as_percent_of_the_mean_size": 16.0, "mean_absolute_difference_in_changes_between_members_as_percent_of_their_mean_size": 14.3}, "r²SCAN-D4 against ωB97M-V": {"on_each_member's_sign": {"agree": 24, "disagree": 0, "too_close_to_tell": 3}, "on_each_pair's_order": {"agree": 310, "disagree": 4, "too_close_to_tell": 37}, "mean_difference": -4.29, "mean_absolute_difference_as_percent_of_the_mean_size": 22.7, "mean_absolute_difference_in_changes_between_members_as_percent_of_their_mean_size": 17.6}, "PW6B95-D3(BJ) against ωB97M-V": {"on_each_member's_sign": {"agree": 21, "disagree": 0, "too_close_to_tell": 5}, "on_each_pair's_order": {"agree": 296, "disagree": 0, "too_close_to_tell": 29}, "mean_difference": 5.2, "mean_absolute_difference_as_percent_of_the_mean_size": 17.5, "mean_absolute_difference_in_changes_between_members_as_percent_of_their_mean_size": 6.8}}}]}